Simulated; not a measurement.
{"material": "F-43m CdSe(110) on Cmc2₁ Mg₂PN₃(100)", "family": "junctions of semiconductors and insulators", "design": {"substrate": "Mg2PN3", "film": "CdSe F-43m", "fit": 1}, "method": "One abrupt interface between two stoichiometric slabs in vacuum, at 0 K, with the film strained to the substrate. Indices are on the axes of each space group's standard setting. Each crystal was relaxed beforehand in r²SCAN+rVV10 in VASP. The learned potential PET-MAD ranked its faces and endings, and with D3 chose the arrangement, and but for magnetic metals and some other magnets set the film's thinning and inner displacements and each slab's far face, which DFT holds as they are. r²SCAN+rVV10 in our DFT code (PAW, 480 eV, dipole correction) relaxed up to 6 Å on each side of the interface, and the same atoms of each slab alone, for up to three pairs of endings. The values are those of the pair with the highest work of separation less the cost of its two cuts, which is the potential's less what the bare slabs gain in DFT. Band edges are those of the unstrained bulk crystals in HSE06, plus any spin–orbit shift from r²SCAN in VASP, lined up by the atoms' potentials in each slab's middle, and followed to the interface along any field there.", "check_against_measurements": {"summary": "The valence offsets were compared with published measurements on 103 pairs, whatever face was measured, and the conduction offsets on 40, many of them derived from measured gaps. They were 0.91 and 0.93 eV off (root mean square). Half of the valence offsets were within 0.38 eV, but 19 missed by over 1 eV, and the worst by 3.9 eV. Sorted afterwards, those with a face that is said to be made neutral by a partly filled plane, or with a warning of a field, did no better than predicting no change, and those with a gap of over 6 eV were about 1.2 eV off. The work and the dipole are unchecked. About a fifth of the library was added after this comparison: most of its magnets, ordered alloys and semimetals, every crystal of over 24 atoms, and those with Pr, Nd or a noble gas.", "properties": {"valence offset": {"bar": "missed, with a mean error in a change of 0.92 eV, against a bar of 0.35 and 1.76 for predicting no change", "least_change_taken_as_resolved": "0.95 eV"}, "conduction offset": {"bar": "missed, with a mean error in a change of 0.70 eV, against a bar of 0.35 and 1.42 for predicting no change", "least_change_taken_as_resolved": "0.95 eV"}}}, "known_limit": "Our DFT code often warns that a k-mesh, which is shifted off Γ, lacks the crystal's symmetry. For 107 bulk crystals with that warning, the HSE06 gaps were within 0.1 eV of VASP's. Its effect on the slabs is untested.", "warnings": ["Nothing tests how far the two crystals would react in time, or whether this interface could be grown. Other faces, endings or oxygen contents can give very different values."], "substrate": {"formula": "Mg2PN3", "space_group": "Cmc2_1", "lattice_lengths_A": [9.699, 5.637, 4.687], "face": "(100)", "cells_in_the_ending": 1, "outer_planes_before_relaxing": "Mg₂N₂, P₂N₂ at 1.6 Å, Mg₂N₂ at 3.1 Å", "on_the_relaxed_bare_face": "each element's outermost atom lies at a depth of 0.0 Å for Mg, 0.1 Å for N and 1.5 Å for P", "hse06_gap_eV": 5.15, "r2scan_rvv10_gap_without_spin_orbit_coupling_eV": 4.32, "spin_orbit_coupling_included": false, "bare_ionisation_energy_eV": 4.45, "bare_electron_affinity_eV": -0.7}, "film": {"formula": "CdSe", "space_group": "F-43m", "lattice_lengths_A": [6.111, 6.111, 6.111], "face": "(110)", "cells_in_the_ending": 1, "outer_planes_before_relaxing": "CdSe, CdSe at 2.2 Å", "on_the_relaxed_bare_face": "each element's outermost atom lies at a depth of 0.0 Å for Se and 0.7 Å for Cd", "note": "The lattice lengths are the unstrained crystal's, and the bare levels the strained film's.", "hse06_gap_eV": 1.39, "r2scan_rvv10_gap_without_spin_orbit_coupling_eV": 1.01, "spin_orbit_coupling_included": true, "bare_ionisation_energy_eV": 6.14, "bare_electron_affinity_eV": 4.75}, "fit": "4 cells of CdSe(110) on 4 of Mg₂PN₃(100), with [1-1-2] along [01-1], in 105.7 Å² and 280 atoms; the film is strained by +2.3% and −2.2% in the plane and +0.2% along its normal", "values": {"valence_offset_eV": 0.01, "conduction_offset_eV": -3.75, "work_of_separation_J_per_m2": 0.62, "shortest_distance_across_A": 2.27, "interface_dipole_eV": 1.7, "alignment": "between types I and II, as the two valence edges are nearly level"}, "standard_errors": {}, "definitions": {"valence_offset_eV": "The film's valence edge less the substrate's.", "conduction_offset_eV": "The film's conduction edge less the substrate's.", "work_of_separation_J_per_m2": "The energy to part the interface into two relaxed slabs, with the film still strained.", "shortest_distance_across_A": "The shortest distance between an atom of the substrate and one of the film.", "interface_dipole_eV": "How far joining raises the film's levels against the substrate's, from where a common vacuum level puts them."}, "search": ["the learned potential PET-MAD, with D3's dispersion, relaxed 32 placings, and has a work of separation of 0.63 J/m² for this one", "Mg₂PN₃ ends, before relaxing and in one cell of its face, in Mg₂N₂, P₂N₂ at 1.6 Å, Mg₂N₂ at 3.1 Å", "CdSe ends, before relaxing and in one cell of its face, in CdSe, CdSe at 2.2 Å"], "other_endings": [], "bonding": "shortest distance across 2.27 Å (Cd–N, the film's atom first); contacts within 1.17 times their covalent radii and 0.7 Å of both atoms' shortest: Cd–N 2.8 per nm² at 2.27–2.32 Å, Se–Mg 3.8 per nm² at 2.57–2.63 Å", "structure": {"cell_A": [[4.687, 5.637, 0.0], [-9.373, 11.274, 0.0], [0.0, 0.0, 56.0]], "symbols": "Mg Mg N N P P N N N N Mg Mg Mg Mg N N P P N N N N Mg Mg Mg Mg N N P P N N N N Mg Mg Mg Mg N N P P N N N N Mg Mg Mg Mg N N P P N N N N Mg Mg Mg Mg N N P P N N N N Mg Mg Mg Mg N N P P N N N N Mg Mg Mg Mg N N P P N N N N Mg Mg Mg Mg N N P P N N N N Mg Mg Mg Mg N N P P N N N N Mg Mg Mg Mg N N P P N N N N Mg Mg Mg Mg N N P P N N N N Mg Mg Mg Mg N N P P N N N N Mg Mg Mg Mg N N P P N N N N Mg Mg Mg Mg N N P P N N N N Mg Mg Mg Mg N N P P N N N N Mg Mg Cd Se Cd Se Cd Se Cd Se Cd Se Cd Se Cd Se Cd Se Cd Se Cd Se Cd Se Cd Se Cd Se Cd Se Cd Se Cd Se Cd Se Cd Se Cd Se Cd Se Cd Se Cd Se Cd Se Cd Se Cd Se Cd Se Cd Se Cd Se Cd Se Cd Se Cd Se Cd Se Cd Se Cd Se Cd Se Cd Se Cd Se Cd Se Cd Se Cd Se Cd Se Cd Se Cd Se Cd Se", "substrate_atoms": 192, "positions_from_the_learned_potential_A": [[-2.31, 7.53, 7.17], [0.04, 9.38, 7.17], [-0.22, 7.37, 7.28], [-2.56, 9.55, 7.28], [-2.24, 10.34, 8.65], [-4.58, 6.57, 8.64], [-0.57, 10.66, 8.67], [-2.92, 6.25, 8.67], [-2.58, 9.56, 10.03], [-0.23, 7.35, 10.03], [-0.01, 9.4, 10.26], [-2.35, 7.51, 10.26], [-2.35, 10.34, 11.94], [-0.01, 6.57, 11.94], [-0.24, 10.16, 12.16], [-2.58, 6.75, 12.16], [-2.24, 7.54, 13.52], [-4.59, 9.37, 13.52], [-0.58, 7.84, 13.52], [-2.92, 9.08, 13.52], [-2.58, 6.75, 14.88], [-0.24, 10.16, 14.88], [-0.01, 6.57, 15.11], [-2.35, 10.34, 15.11], [-2.35, 7.52, 16.78], [-0.01, 9.39, 16.78], [-0.24, 7.35, 17.01], [-2.58, 9.56, 17.01], [-2.24, 10.36, 18.37], [-4.59, 6.55, 18.37], [-0.58, 10.65, 18.37], [-2.92, 6.26, 18.37], [-2.58, 9.56, 19.73], [-0.24, 7.35, 19.73], [-0.01, 9.38, 19.93], [-2.36, 7.5, 20.0], [-2.35, 10.37, 21.61], [-0.0, 6.56, 21.68], [-0.27, 10.11, 21.79], [-2.59, 6.67, 21.95], [-2.28, 7.56, 23.28], [-4.55, 9.39, 23.22], [-0.61, 7.81, 23.29], [-2.9, 9.09, 23.13], [-2.77, 6.87, 24.69], [-0.12, 10.24, 24.48], [0.04, 6.59, 24.89], [-2.33, 10.3, 24.78], [-2.31, 13.17, 7.17], [-4.65, 9.38, 7.17], [-4.9, 7.37, 7.28], [-7.24, 9.55, 7.28], [-6.93, 10.34, 8.65], [-4.58, 12.21, 8.64], [-5.26, 10.66, 8.67], [-2.92, 11.89, 8.67], [-7.26, 9.56, 10.03], [-4.92, 7.35, 10.03], [-4.7, 9.4, 10.26], [-2.35, 13.15, 10.26], [-7.04, 10.34, 11.94], [-4.69, 6.57, 11.94], [-4.92, 10.16, 12.16], [-2.58, 12.38, 12.16], [-2.24, 13.18, 13.52], [-4.59, 15.01, 13.52], [-5.27, 7.84, 13.52], [-2.92, 14.71, 13.52], [-2.58, 12.38, 14.88], [-4.92, 10.16, 14.88], [-4.69, 6.57, 15.11], [-7.04, 10.34, 15.11], [-2.35, 13.16, 16.78], [-4.69, 9.39, 16.78], [-4.92, 7.35, 17.01], [-7.27, 9.56, 17.01], [-6.93, 10.36, 18.37], [-4.59, 12.19, 18.37], [-5.27, 10.65, 18.37], [-2.92, 11.89, 18.37], [-7.27, 9.56, 19.73], [-4.92, 7.35, 19.73], [-4.7, 9.4, 19.97], [-2.34, 13.17, 19.93], [-7.04, 10.37, 21.67], [-4.7, 6.53, 21.64], [-4.93, 10.22, 21.86], [-2.59, 12.43, 21.8], [-2.25, 13.19, 23.19], [-4.57, 15.03, 23.28], [-5.27, 7.87, 23.16], [-2.91, 14.74, 23.27], [-2.53, 12.33, 24.52], [-4.76, 10.13, 24.62], [-4.93, 6.61, 24.77], [-6.8, 10.21, 24.87], [-6.99, 13.17, 7.17], [-4.65, 15.02, 7.17], [-4.9, 13.0, 7.28], [2.13, 3.91, 7.28], [2.45, 4.71, 8.65], [0.1, 0.93, 8.64], [4.11, 5.02, 8.67], [-7.6, 11.89, 8.67], [2.11, 3.92, 10.03], [-4.92, 12.99, 10.03], [-4.7, 15.04, 10.26], [-7.04, 13.15, 10.26], [2.34, 4.7, 11.94], [-4.69, 12.21, 11.94], [-4.92, 15.8, 12.16], [-7.27, 12.38, 12.16], [-6.93, 13.18, 13.52], [0.1, 3.73, 13.52], [-5.27, 13.47, 13.52], [1.76, 3.44, 13.52], [-7.27, 12.38, 14.88], [-4.92, 15.8, 14.88], [-4.69, 12.21, 15.11], [2.34, 4.7, 15.11], [-7.04, 13.16, 16.78], [-4.69, 15.03, 16.78], [-4.92, 12.98, 17.01], [2.11, 3.93, 17.01], [2.44, 4.72, 18.37], [0.1, 0.91, 18.37], [4.11, 5.02, 18.37], [-7.61, 11.89, 18.37], [2.11, 3.93, 19.73], [-4.92, 12.98, 19.73], [-4.7, 15.04, 19.99], [-7.04, 13.16, 19.93], [2.3, 4.65, 21.67], [-4.69, 12.24, 21.61], [-4.92, 15.84, 21.92], [-7.27, 12.45, 21.81], [-6.89, 13.13, 23.23], [0.05, 3.69, 23.27], [-5.24, 13.51, 23.2], [1.73, 3.39, 23.36], [-7.05, 12.2, 24.51], [-4.96, 15.84, 24.66], [-4.67, 12.14, 24.65], [2.38, 4.77, 24.72], [2.38, 7.53, 7.17], [0.04, 3.74, 7.17], [-0.22, 1.73, 7.28], [-2.56, 3.91, 7.28], [-2.24, 4.71, 8.65], [0.1, 6.57, 8.64], [-0.57, 5.02, 8.67], [1.77, 6.25, 8.67], [-2.58, 3.92, 10.03], [-0.23, 1.71, 10.03], [-0.01, 3.76, 10.26], [2.33, 7.51, 10.26], [-2.35, 4.7, 11.94], [-0.01, 0.94, 11.94], [-0.24, 4.53, 12.16], [2.11, 6.75, 12.16], [2.44, 7.54, 13.52], [0.1, 9.37, 13.52], [-0.58, 2.2, 13.52], [1.76, 9.08, 13.52], [2.11, 6.75, 14.88], [-0.24, 4.53, 14.88], [-0.01, 0.94, 15.11], [-2.35, 4.7, 15.11], [2.34, 7.52, 16.78], [-0.01, 3.75, 16.78], [-0.24, 1.71, 17.01], [-2.58, 3.93, 17.01], [-2.24, 4.72, 18.37], [0.1, 6.55, 18.37], [-0.58, 5.02, 18.37], [1.76, 6.26, 18.37], [-2.58, 3.93, 19.73], [-0.24, 1.71, 19.73], [0.0, 3.75, 19.95], [2.33, 7.51, 19.96], [-2.32, 4.65, 21.62], [-0.03, 0.96, 21.64], [-0.2, 4.48, 21.87], [2.13, 6.7, 21.83], [2.42, 7.48, 23.23], [0.1, 9.36, 23.18], [-0.58, 2.15, 23.26], [1.75, 9.02, 23.13], [2.04, 6.71, 24.57], [-0.43, 4.54, 24.58], [0.24, 0.96, 24.81], [-2.61, 4.79, 24.64], [-3.12, 12.04, 48.11], [-7.26, 8.83, 48.83], [-5.93, 9.14, 46.59], [-3.9, 7.42, 46.44], [-3.56, 11.96, 44.28], [-2.7, 14.46, 44.35], [-5.94, 9.13, 42.16], [-3.91, 7.41, 42.16], [-3.6, 11.95, 39.99], [-2.74, 14.46, 39.99], [-5.94, 9.13, 37.83], [-3.91, 7.41, 37.83], [-3.6, 11.95, 35.66], [-2.74, 14.46, 35.66], [-5.94, 9.13, 33.5], [-3.91, 7.41, 33.5], [-3.54, 11.98, 31.42], [-2.74, 14.49, 31.34], [-5.73, 9.26, 29.38], [-3.95, 7.36, 29.09], [-3.15, 12.22, 27.71], [-7.16, 8.98, 27.16], [-4.3, 16.27, 48.11], [0.94, 1.79, 48.83], [-7.1, 13.37, 46.59], [-5.07, 11.64, 46.44], [-4.73, 16.18, 44.28], [0.81, 1.78, 44.35], [-7.11, 13.36, 42.16], [-5.09, 11.64, 42.16], [-4.77, 16.18, 39.99], [0.77, 1.77, 39.99], [-7.11, 13.36, 37.83], [-5.09, 11.64, 37.83], [-4.77, 16.18, 35.66], [0.77, 1.77, 35.66], [-7.11, 13.36, 33.5], [-5.09, 11.64, 33.5], [-4.85, 16.11, 31.27], [0.63, 1.72, 31.44], [-7.34, 13.29, 29.28], [-5.15, 11.8, 29.28], [-4.79, 15.74, 27.03], [0.37, 1.49, 27.32], [-0.78, 3.58, 48.11], [-0.23, 6.02, 48.83], [1.1, 6.33, 46.59], [3.13, 4.6, 46.44], [-1.22, 3.5, 44.28], [-0.36, 6.01, 44.35], [1.09, 6.32, 42.16], [3.12, 4.59, 42.16], [-1.25, 3.5, 39.99], [-0.4, 6.0, 39.99], [1.09, 6.32, 37.83], [3.12, 4.59, 37.83], [-1.25, 3.5, 35.66], [-0.4, 6.0, 35.66], [1.09, 6.32, 33.5], [3.12, 4.59, 33.5], [-1.3, 3.57, 31.3], [-0.35, 6.05, 31.33], [1.33, 6.57, 29.34], [2.98, 4.46, 29.09], [-0.58, 3.79, 26.8], [-0.4, 6.31, 27.39], [-1.95, 7.81, 48.11], [-1.4, 10.24, 48.83], [-0.07, 10.55, 46.59], [1.96, 8.83, 46.44], [-2.39, 7.73, 44.28], [-1.53, 10.24, 44.35], [-0.08, 10.54, 42.16], [1.94, 8.82, 42.16], [-2.43, 7.72, 39.99], [-1.57, 10.23, 39.99], [-0.08, 10.54, 37.83], [1.94, 8.82, 37.83], [-2.43, 7.72, 35.66], [-1.57, 10.23, 35.66], [-0.08, 10.54, 33.5], [1.94, 8.82, 33.5], [-2.43, 7.68, 31.29], [-1.59, 10.2, 31.35], [0.04, 10.43, 29.3], [-2.51, 3.36, 28.96], [-2.58, 7.69, 26.83], [-1.73, 10.17, 27.3]], "relaxed_positions_A": [[-2.31, 7.53, 7.17], [0.04, 9.38, 7.17], [-0.22, 7.37, 7.28], [-2.56, 9.55, 7.28], [-2.24, 10.34, 8.65], [-4.58, 6.57, 8.64], [-0.57, 10.66, 8.67], [-2.92, 6.25, 8.67], [-2.58, 9.56, 10.03], [-0.23, 7.35, 10.03], [-0.01, 9.4, 10.26], [-2.35, 7.51, 10.26], [-2.35, 10.34, 11.94], [-0.01, 6.57, 11.94], [-0.24, 10.16, 12.16], [-2.58, 6.75, 12.16], [-2.24, 7.54, 13.52], [-4.59, 9.37, 13.52], [-0.58, 7.84, 13.52], [-2.92, 9.08, 13.52], [-2.58, 6.75, 14.88], [-0.24, 10.16, 14.88], [-0.01, 6.57, 15.11], [-2.35, 10.34, 15.11], [-2.35, 7.52, 16.78], [-0.01, 9.39, 16.78], [-0.24, 7.35, 17.01], [-2.58, 9.56, 17.01], [-2.24, 10.36, 18.37], [-4.59, 6.55, 18.37], [-0.58, 10.65, 18.37], [-2.92, 6.26, 18.37], [-2.58, 9.56, 19.73], [-0.24, 7.35, 19.73], [-0.01, 9.38, 19.93], [-2.36, 7.51, 20.0], [-2.35, 10.37, 21.61], [-0.0, 6.57, 21.68], [-0.27, 10.11, 21.8], [-2.58, 6.68, 21.96], [-2.27, 7.57, 23.28], [-4.55, 9.39, 23.22], [-0.61, 7.81, 23.3], [-2.89, 9.09, 23.14], [-2.76, 6.88, 24.71], [-0.13, 10.25, 24.49], [0.05, 6.6, 24.9], [-2.33, 10.31, 24.78], [-2.31, 13.17, 7.17], [-4.65, 9.38, 7.17], [-4.9, 7.37, 7.28], [-7.24, 9.55, 7.28], [-6.93, 10.34, 8.65], [-4.58, 12.21, 8.64], [-5.26, 10.66, 8.67], [-2.92, 11.89, 8.67], [-7.26, 9.56, 10.03], [-4.92, 7.35, 10.03], [-4.7, 9.4, 10.26], [-2.35, 13.15, 10.26], [-7.04, 10.34, 11.94], [-4.69, 6.57, 11.94], [-4.92, 10.16, 12.16], [-2.58, 12.38, 12.16], [-2.24, 13.18, 13.52], [-4.59, 15.01, 13.52], [-5.27, 7.84, 13.52], [-2.92, 14.71, 13.52], [-2.58, 12.38, 14.88], [-4.92, 10.16, 14.88], [-4.69, 6.57, 15.11], [-7.04, 10.34, 15.11], [-2.35, 13.16, 16.78], [-4.69, 9.39, 16.78], [-4.92, 7.35, 17.01], [-7.27, 9.56, 17.01], [-6.93, 10.36, 18.37], [-4.59, 12.19, 18.37], [-5.27, 10.65, 18.37], [-2.92, 11.89, 18.37], [-7.27, 9.56, 19.73], [-4.92, 7.35, 19.73], [-4.7, 9.4, 19.97], [-2.35, 13.17, 19.94], [-7.05, 10.37, 21.67], [-4.7, 6.54, 21.65], [-4.93, 10.21, 21.87], [-2.59, 12.43, 21.83], [-2.25, 13.2, 23.21], [-4.57, 15.03, 23.29], [-5.27, 7.87, 23.17], [-2.91, 14.75, 23.3], [-2.53, 12.34, 24.56], [-4.75, 10.13, 24.63], [-4.93, 6.61, 24.78], [-6.79, 10.23, 24.88], [-6.99, 13.17, 7.17], [-4.65, 15.02, 7.17], [-4.9, 13.0, 7.28], [2.13, 3.91, 7.28], [2.45, 4.71, 8.65], [0.1, 0.93, 8.64], [4.11, 5.02, 8.67], [-7.6, 11.89, 8.67], [2.11, 3.92, 10.03], [-4.92, 12.99, 10.03], [-4.7, 15.04, 10.26], [-7.04, 13.15, 10.26], [2.34, 4.7, 11.94], [-4.69, 12.21, 11.94], [-4.92, 15.8, 12.16], [-7.27, 12.38, 12.16], [-6.93, 13.18, 13.52], [0.1, 3.73, 13.52], [-5.27, 13.47, 13.52], [1.76, 3.44, 13.52], [-7.27, 12.38, 14.88], [-4.92, 15.8, 14.88], [-4.69, 12.21, 15.11], [2.34, 4.7, 15.11], [-7.04, 13.16, 16.78], [-4.69, 15.03, 16.78], [-4.92, 12.98, 17.01], [2.11, 3.93, 17.01], [2.44, 4.72, 18.37], [0.1, 0.91, 18.37], [4.11, 5.02, 18.37], [-7.61, 11.89, 18.37], [2.11, 3.93, 19.73], [-4.92, 12.98, 19.73], [-4.7, 15.04, 19.98], [-7.04, 13.16, 19.94], [2.3, 4.66, 21.66], [-4.69, 12.24, 21.61], [-4.92, 15.83, 21.93], [-7.27, 12.45, 21.83], [-6.89, 13.14, 23.24], [0.05, 3.69, 23.26], [-5.24, 13.51, 23.21], [1.73, 3.41, 23.35], [-7.07, 12.22, 24.54], [-4.98, 15.83, 24.67], [-4.68, 12.15, 24.66], [2.37, 4.79, 24.71], [2.38, 7.53, 7.17], [0.04, 3.74, 7.17], [-0.22, 1.73, 7.28], [-2.56, 3.91, 7.28], [-2.24, 4.71, 8.65], [0.1, 6.57, 8.64], [-0.57, 5.02, 8.67], [1.77, 6.25, 8.67], [-2.58, 3.92, 10.03], [-0.23, 1.71, 10.03], [-0.01, 3.76, 10.26], [2.33, 7.51, 10.26], [-2.35, 4.7, 11.94], [-0.01, 0.94, 11.94], [-0.24, 4.53, 12.16], [2.11, 6.75, 12.16], [2.44, 7.54, 13.52], [0.1, 9.37, 13.52], [-0.58, 2.2, 13.52], [1.76, 9.08, 13.52], [2.11, 6.75, 14.88], [-0.24, 4.53, 14.88], [-0.01, 0.94, 15.11], [-2.35, 4.7, 15.11], [2.34, 7.52, 16.78], [-0.01, 3.75, 16.78], [-0.24, 1.71, 17.01], [-2.58, 3.93, 17.01], [-2.24, 4.72, 18.37], [0.1, 6.55, 18.37], [-0.58, 5.02, 18.37], [1.76, 6.26, 18.37], [-2.58, 3.93, 19.73], [-0.24, 1.71, 19.73], [-0.0, 3.75, 19.95], [2.33, 7.51, 19.96], [-2.33, 4.66, 21.62], [-0.03, 0.96, 21.64], [-0.2, 4.49, 21.87], [2.13, 6.71, 21.85], [2.43, 7.49, 23.24], [0.1, 9.36, 23.18], [-0.58, 2.15, 23.28], [1.76, 9.03, 23.14], [2.05, 6.73, 24.59], [-0.43, 4.54, 24.58], [0.23, 0.96, 24.82], [-2.61, 4.81, 24.64], [-3.08, 12.04, 48.11], [-7.22, 8.84, 48.83], [-5.89, 9.15, 46.6], [-3.86, 7.42, 46.44], [-3.52, 11.96, 44.28], [-2.66, 14.47, 44.36], [-5.9, 9.14, 42.16], [-3.87, 7.42, 42.16], [-3.56, 11.96, 40.0], [-2.7, 14.46, 40.0], [-5.9, 9.14, 37.83], [-3.87, 7.42, 37.83], [-3.56, 11.96, 35.66], [-2.7, 14.46, 35.66], [-5.9, 9.14, 33.5], [-3.87, 7.42, 33.5], [-3.52, 12.0, 31.39], [-2.72, 14.51, 31.36], [-5.7, 9.28, 29.4], [-3.94, 7.36, 29.1], [-3.09, 12.25, 27.61], [-7.12, 9.04, 27.19], [-4.26, 16.27, 48.11], [0.98, 1.8, 48.83], [-7.06, 13.38, 46.6], [-5.03, 11.65, 46.44], [-4.69, 16.19, 44.28], [0.85, 1.79, 44.36], [-7.07, 13.37, 42.16], [-5.04, 11.64, 42.16], [-4.73, 16.19, 40.0], [0.81, 1.78, 40.0], [-7.07, 13.37, 37.83], [-5.04, 11.64, 37.83], [-4.73, 16.19, 35.66], [0.81, 1.78, 35.66], [-7.07, 13.37, 33.5], [-5.04, 11.64, 33.5], [-4.83, 16.13, 31.25], [0.67, 1.73, 31.44], [-7.33, 13.25, 29.23], [-5.09, 11.82, 29.24], [-4.81, 15.67, 26.98], [0.27, 1.46, 27.37], [-0.74, 3.59, 48.11], [-0.19, 6.02, 48.83], [1.14, 6.33, 46.6], [3.17, 4.61, 46.44], [-1.17, 3.51, 44.28], [-0.32, 6.02, 44.36], [1.13, 6.32, 42.16], [3.16, 4.6, 42.16], [-1.21, 3.5, 40.0], [-0.36, 6.01, 40.0], [1.13, 6.32, 37.83], [3.16, 4.6, 37.83], [-1.21, 3.5, 35.66], [-0.36, 6.01, 35.66], [1.13, 6.32, 33.5], [3.16, 4.6, 33.5], [-1.26, 3.58, 31.29], [-0.3, 6.05, 31.34], [1.36, 6.56, 29.31], [2.99, 4.43, 29.09], [-0.56, 3.78, 26.74], [-0.41, 6.28, 27.41], [-1.91, 7.82, 48.11], [-1.36, 10.25, 48.83], [-0.03, 10.56, 46.6], [2.0, 8.83, 46.44], [-2.35, 7.73, 44.28], [-1.49, 10.24, 44.36], [-0.04, 10.55, 42.16], [1.98, 8.82, 42.16], [-2.39, 7.73, 40.0], [-1.53, 10.23, 40.0], [-0.04, 10.55, 37.83], [1.98, 8.82, 37.83], [-2.39, 7.73, 35.66], [-1.53, 10.23, 35.66], [-0.04, 10.55, 33.5], [1.98, 8.82, 33.5], [-2.4, 7.68, 31.27], [-1.58, 10.2, 31.38], [0.04, 10.42, 29.32], [-2.51, 3.36, 28.98], [-2.57, 7.7, 26.82], [-1.71, 10.15, 27.33]], "largest_force_eV_per_A": 0.071}, "run_times": ["structure search with the learned potential PET-MAD and D3 (280 atoms): 782 s on 16 vCPUs (Intel Xeon).", "r²SCAN+rVV10 potentials and edges of a bulk crystal in our DFT code, 2 runs (2 to 12 atoms): 6 to 14 s each on 16 vCPUs (Intel Xeon).", "HSE06 band edges of a bulk crystal in our DFT code, 2 runs (2 to 12 atoms): 11 to 14 s each on 16 vCPUs (AMD EPYC, Intel Xeon).", "r²SCAN+rVV10 relaxation of a slab in our DFT code, 3 runs (88 to 280 atoms): 65 to 1,358 s each on 16 vCPUs (AMD EPYC).", "r²SCAN+rVV10 single point of a slab in our DFT code, 3 runs (88 to 280 atoms): 188 to 712 s each on 16 vCPUs (Intel Xeon)."]}